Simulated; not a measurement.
{"formula": "NbVAl6", "space_group": "P4/mmm", "property": "Bader charges", "method": {"name": "r²SCAN, with Bader's analysis of the density", "program": "our DFT code", "known_error": "In our tests on over 100 crystals, our DFT code's and VASP's mean charges of an element differed by 0.01 e in the median, and by about 0.3 e at most, in perchlorates, where our DFT code's match a calculation with all the electrons."}, "notes": ["Sites are numbered by element in the order of the structure's list, and are given only where an element's atoms differ by 0.05 e or more.", "A Bader charge is not an oxidation state: in a salt it's usually smaller, and in an alloy it also counts how the atoms share the space.", "Our own script averages the atoms' charges, and gives any maximum of the density on a bond between two like atoms of a non-metal or metalloid to those atoms.", "Electrons between the atoms, as in an electride, count as an atom's unless the density has a maximum there."], "values": {"mean_charges_e": {"Nb": -0.64, "V": -0.03, "Al": 0.11}, "charges_of_unlike_sites_e": {"Al1": 0.1, "Al2": 0.35, "Al3": 0.05}, "mean_basin_volumes_Å3": {"Nb": 20.8, "V": 14.9, "Al": 14.2}}, "structure": {"cell": {"a": 3.793, "c": 8.405}, "sites": [["Nb", "1a", 0, 0, 0], ["V", "1d", 0.5, 0.5, 0.5], ["Al", "1b", 0, 0, 0.5], ["Al", "1c", 0.5, 0.5, 0], ["Al", "4i", 0, 0.5, 0.2566]], "relaxed_in": "r²SCAN", "starting_structure": "a guess, made by putting other elements into another crystal's structure, and relaxing or resizing it with learned potentials"}, "ground_state": {"method": "r²SCAN", "program": "our DFT code", "energy_above_hull_meV_per_atom": 6, "magnetic_order": "none"}, "run_times": {"this_property": ["Our DFT code, r²SCAN single point with Bader charges (8 atoms, 726 k-points): 33 s on 4 vCPUs (AMD EPYC)."]}}